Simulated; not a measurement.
{"formula": "Ba3Al2S6", "space_group": "C2/c", "property": "dielectric response", "method": {"name": "r²SCAN perturbation theory for the field, and r²SCAN+rVV10 finite displacements for the vibrations, at 0 K", "program": "dft", "known_error": "In our tests against measurements, in r²SCAN, electronic permittivities of main-group and closed-shell compounds were typically 4% too high (65 crystals), and static ones under 20 were 4% off (85, mostly measured at room temperature)."}, "notes": ["The indices and the reflectance, at normal incidence, hold well below the gap and above the vibrations, and the polarisability is by Clausius and Mossotti's relation. A single permittivity is a mean over directions, and the single index and the reflectance follow from the mean electronic permittivity. The principal indices are listed lowest first, and the birefringence is their spread.", "Tensors have x along a and y in the plane of a and b, and a Born tensor is that of the atom at its site's listed position, with a row for each direction of the field. An element's sites are numbered in the structure's order.", "The listed frequencies are harmonic, at Γ and transverse, with each degenerate set given once. Stability away from Γ wasn't calculated.", "The remaining notes are on the crystal's structure and ground state.", "The gap in r²SCAN+rVV10 is typically 20 to 30% too narrow, by our tests."], "values": {"static_permittivity": 11.2, "electronic_permittivity": 4.45, "ionic_permittivity": 6.72, "refractive_index": 2.11, "principal_refractive_indices": [2.078, 2.105, 2.146], "birefringence": 0.067, "reflectance_below_the_gap": 0.127, "electronic_polarisability_Å3_per_formula_unit": 37.5, "static_permittivity_tensor": [[11.0, 0, 0.4], [0, 10.7, 0], [0.4, 0, 11.8]], "electronic_permittivity_tensor": [[4.58, 0, -0.07], [0, 4.43, 0], [-0.07, 0, 4.34]], "born_charges_e": [{"site": "Ba1", "mean": 2.61, "tensor": [[2.31, 0, -0.08], [0, 2.87, 0], [-0.07, 0, 2.66]]}, {"site": "Ba2", "mean": 2.74, "tensor": [[3.09, 0.2, -0.01], [0.15, 2.58, 0.1], [-0.02, 0.2, 2.55]]}, {"site": "Al", "mean": 2.34, "tensor": [[2.56, 0.09, -0.14], [0.07, 2.44, -0.33], [-0.11, -0.34, 2.03]]}, {"site": "S1", "mean": -2.23, "tensor": [[-2.87, -0.01, -0.09], [0.09, -2.04, -0.03], [-0.08, -0.08, -1.78]]}, {"site": "S2", "mean": -2.15, "tensor": [[-2.25, 0.15, 0.09], [0.19, -2.33, 0.07], [0.01, 0.2, -1.85]]}, {"site": "S3", "mean": -2.01, "tensor": [[-1.68, -0.3, 0.18], [-0.22, -2.07, -0.16], [0.24, -0.15, -2.27]]}], "infrared_active_frequencies_cm-1": [46, 55, 64, 80, 82, 87, 95, 105, 116, 120, 131, 132, 159, 170, 174, 181, 195, 201, 203, 224, 231, 241, 335, 340, 391, 407, 450, 452, 485, 485], "permittivity_that_each_adds": [0.66, 0.32, 0.16, 0.13, 0.44, 0.04, 0.15, 0.55, 0.04, 0.77, 0.51, 0.8, 0.44, 0.03, 0.13, 0.01, 0.31, 0.1, 0.26, 0.05, 0.04, 0.0, 0.05, 0.01, 0.22, 0.05, 0.08, 0.15, 0.04, 0.18], "other_optical_frequencies_cm-1": [44, 55, 68, 71, 76, 80, 85, 94, 96, 115, 118, 138, 146, 155, 167, 172, 185, 191, 191, 194, 198, 212, 225, 254, 261, 328, 330, 360, 364, 468, 475, 482, 482], "highest_polar_longitudinal_frequency_cm-1": 521}, "structure": {"cell": {"a": 9.053, "b": 14.452, "c": 8.983, "beta": 91.94}, "sites": [["Ba", "4e", 0, 0.0358, 0.25], ["Ba", "8f", 0.0987, 0.3627, 0.01], ["Al", "8f", 0.1831, 0.1652, 0.5672], ["S", "8f", 0.0587, 0.1433, 0.9565], ["S", "8f", 0.1833, 0.4503, 0.3366], ["S", "8f", 0.2273, 0.3069, 0.6675]], "relaxed_in": "r²SCAN+rVV10", "starting_structure": "a guess, made by putting other elements into another crystal's structure, and relaxing or resizing it with learned potentials"}, "ground_state": {"method": "r²SCAN+rVV10", "program": "dft", "energy_above_hull_meV_per_atom": 3, "magnetic_order": "none"}, "notes_on_the_results": {"notes": ["Of the 6.72 that the ions add to the mean permittivity, 0.80 comes from the vibration at 132 cm⁻¹ (kinetic energy 51% S, 35% Ba and 14% Al), 0.77 from that at 120 cm⁻¹ (47% S, 33% Ba and 20% Al) and 0.66 from that at 46 cm⁻¹ (85% Ba and 12% S). The polar vibrations' mean frequency, weighted by what each adds and taken over inverse squares, is 92 cm⁻¹.", "The lowest optical vibration's kinetic energy is 87% Ba and 11% S, and the highest one's 65% Al and 34% S.", "The structure's symmetry forbids piezoelectricity."]}, "run_times": {"this_property": ["r²SCAN+rVV10 finite-difference Γ-point phonons with their ground state (22 atoms, 16 k-points): 2.4 min on 16 vCPUs (AMD EPYC).", "r²SCAN DFPT permittivity and Born charges with their ground state (22 atoms, 16 k-points, further k-points of its own for the field's response): 21 s on 16 vCPUs (AMD EPYC).", "Together these used 43 vCPU-minutes."]}}